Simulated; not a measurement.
{"material": "P4₂/mnm TiO₂(110) on F-43m ScPtSb(110)", "family": "junctions of semiconductors and insulators", "design": {"substrate": "ScPtSb", "film": "TiO2", "fit": 1}, "method": "One abrupt interface between two stoichiometric slabs in vacuum, at 0 K, with the film strained to the substrate. Each crystal was relaxed beforehand in r²SCAN+rVV10 in VASP. The learned potential PET-MAD ranked its faces and endings, and with D3 chose the arrangement, and but for a ferromagnet set the film's thinning and inner displacements and each slab's far face, which DFT holds as they are. r²SCAN+rVV10 in our DFT code (PAW, 480 eV, dipole correction) relaxed up to 6 Å on each side of the interface, and the same atoms of each slab alone, for up to three pairs of endings. The values are those of the pair with the highest work of separation less what its two cuts cost in the potential. Band edges are those of the unstrained bulk crystals in HSE06, plus any spin–orbit shift from r²SCAN in VASP, lined up by the atoms' potentials in each slab's middle, and followed to the interface along any field there.", "check_against_measurements": {"summary": "The valence offsets were compared with published measurements on 103 pairs, whatever face was measured, and the conduction offsets on 40, many of them derived from measured gaps. They were 0.91 and 0.93 eV off (root mean square). Half of the valence offsets were within 0.38 eV, but 19 missed by over 1 eV, and the worst by 3.9 eV. Sorted afterwards, those with a face that is said to be made neutral by a partly filled plane, or with a warning of a field, did no better than predicting no change, and those with a gap of over 6 eV were about 1.2 eV off. The work and the dipole are unchecked. About a fifth of the library was added after this comparison: most of its magnets, ordered alloys and semimetals, every crystal of over 24 atoms, and those with Pr, Nd or a noble gas.", "properties": {"valence offset": {"bar": "missed, with a mean error in a change of 0.92 eV, against a bar of 0.35 and 1.76 for predicting no change", "least_change_taken_as_resolved": "0.95 eV"}, "conduction offset": {"bar": "missed, with a mean error in a change of 0.70 eV, against a bar of 0.35 and 1.42 for predicting no change", "least_change_taken_as_resolved": "0.95 eV"}}}, "known_limit": "Our DFT code often warns that a k-mesh, which is shifted off Γ, lacks the crystal's symmetry. For 107 bulk crystals with that warning, the HSE06 gaps were within 0.1 eV of VASP's. Its effect on the slabs is untested.", "warnings": ["Nothing tests whether the two crystals would react, or whether this interface could be grown. Other faces, endings or oxygen contents can give very different values."], "caution": "Some of these results are doubtful; see the notes after them.", "substrate": {"formula": "ScPtSb", "space_group": "F-43m", "lattice_lengths_A": [6.338, 6.338, 6.338], "face": "(110)", "cells_in_the_ending": 1, "outer_planes_before_relaxing": "ScPtSb, ScPtSb at 2.2 Å", "hse06_gap_eV": 0.78, "spin_orbit_coupling_included": true, "bare_ionisation_energy_eV": 4.01, "bare_electron_affinity_eV": 3.24}, "film": {"formula": "TiO2", "space_group": "P4_2/mnm", "lattice_lengths_A": [4.587, 4.587, 2.957], "face": "(110)", "cells_in_the_ending": 1, "outer_planes_before_relaxing": "O, Ti₂O₂ at 1.3 Å, O at 2.5 Å", "hse06_gap_eV": 3.37, "spin_orbit_coupling_included": false, "bare_ionisation_energy_eV": 8.07, "bare_electron_affinity_eV": 4.69}, "fit": "3 cells of TiO₂(110) on 2 of ScPtSb(110), with [1-10] along [001], in 56.8 Å² and 168 atoms; the film is strained by +1.0% and −2.3% in the plane and −0.1% along its normal", "values": {"valence_offset_eV": -3.35, "conduction_offset_eV": -0.75, "work_of_separation_J_per_m2": 1.58, "shortest_distance_across_A": 1.96, "interface_dipole_eV": 0.71, "alignment": "staggered (type II), with the lower conduction edge in TiO₂ and the higher valence edge in ScPtSb"}, "standard_errors": {"valence_offset_eV": 0.2, "conduction_offset_eV": 0.2}, "definitions": {"valence_offset_eV": "The film's valence edge less the substrate's.", "conduction_offset_eV": "The film's conduction edge less the substrate's.", "work_of_separation_J_per_m2": "The energy to part the interface into two relaxed slabs, with the film still strained.", "shortest_distance_across_A": "The shortest distance between an atom of the substrate and one of the film.", "interface_dipole_eV": "How far joining raises the film's levels against the substrate's, from where a common vacuum level puts them.", "standard_errors": "Rough allowances for tied endings, a field in a slab or charge in r²SCAN's bands. They aren't statistical, and leave out the method's own error."}, "search": ["the learned potential PET-MAD, with D3's dispersion, relaxed 32 placings, and has a work of separation of 1.89 J/m² for this one", "ScPtSb ends, before relaxing and in one cell of its face, in ScPtSb, ScPtSb at 2.2 Å", "TiO₂ ends, before relaxing and in one cell of its face, in O, Ti₂O₂ at 1.3 Å, O at 2.5 Å"], "other_endings": [], "bonding": "shortest distance across 1.96 Å (O–Sc, the film's atom first); contacts within 1.17 times their covalent radii and 0.7 Å of both atoms' shortest: O–Sc 5.3 per nm² at 1.96–2.09 Å, Ti–Sb 1.8 per nm² at 3.13 Å", "structure": {"cell_A": [[0.0, 6.338, 0.0], [-8.964, 0.0, 0.0], [0.0, 0.0, 56.0]], "symbols": "Sc Pt Sb Sc Pt Sb Sc Pt Sb Sc Pt Sb Sc Pt Sb Sc Pt Sb Sc Pt Sb Sc Pt Sb Sc Pt Sb Sc Pt Sb Sc Pt Sb Sc Pt Sb Sc Pt Sb Sc Pt Sb Sc Pt Sb Sc Pt Sb Sc Pt Sb Sc Pt Sb Sc Pt Sb Sc Pt Sb O Ti Ti O O O O Ti Ti O O O O Ti Ti O O O O Ti Ti O O O O Ti Ti O O O O Ti Ti O O O O Ti Ti O O O O Ti Ti O O O O Ti Ti O O O O Ti Ti O O O O Ti Ti O O O O Ti Ti O O O O Ti Ti O O O O Ti Ti O O O O Ti Ti O O O O Ti Ti O O O O Ti Ti O O O O Ti Ti O O O", "substrate_atoms": 60, "positions_from_the_learned_potential_A": [[-2.24, 3.08, 7.8], [-4.48, 1.5, 7.88], [-2.24, 6.24, 7.52], [-4.48, 6.32, 9.93], [-2.24, 4.74, 9.95], [-4.48, 3.18, 9.95], [-2.24, 3.17, 12.19], [-4.48, 1.58, 12.19], [-2.24, 0.0, 12.19], [-4.48, 0.0, 14.43], [-2.24, 4.75, 14.43], [-4.48, 3.17, 14.43], [-2.24, 3.17, 16.67], [-4.48, 1.58, 16.67], [-2.24, 0.0, 16.67], [-4.48, 0.0, 18.91], [-2.24, 4.75, 18.91], [-4.48, 3.17, 18.91], [-2.24, 3.17, 21.15], [-4.48, 1.58, 21.15], [-2.24, 0.0, 21.15], [-4.48, 0.0, 23.39], [-2.25, 4.76, 23.38], [-4.48, 3.16, 23.39], [-2.24, 3.14, 25.59], [-4.49, 1.57, 25.65], [-2.26, 0.02, 25.62], [-4.5, 0.05, 28.11], [-2.25, 4.61, 27.6], [-4.47, 3.16, 27.9], [-6.72, 3.08, 7.8], [-8.96, 1.5, 7.88], [-6.72, 6.24, 7.52], [-8.96, 6.32, 9.93], [-6.73, 4.74, 9.95], [-8.96, 3.18, 9.95], [-6.72, 3.17, 12.19], [0.0, 1.58, 12.19], [-6.72, 0.0, 12.19], [0.0, 0.0, 14.43], [-6.72, 4.75, 14.43], [0.0, 3.17, 14.43], [-6.72, 3.17, 16.67], [0.0, 1.58, 16.67], [-6.72, 0.0, 16.67], [0.0, 0.0, 18.91], [-6.72, 4.75, 18.91], [0.0, 3.17, 18.91], [-6.72, 3.17, 21.15], [0.0, 1.58, 21.15], [-6.72, 0.0, 21.15], [-8.96, 6.34, 23.39], [-6.72, 4.76, 23.38], [-8.96, 3.17, 23.38], [-6.72, 3.14, 25.59], [-0.0, 1.56, 25.62], [-6.7, 0.02, 25.62], [-8.96, 6.18, 27.77], [-6.7, 4.6, 27.62], [-8.96, 3.13, 27.9], [-2.99, 3.29, 48.48], [-3.0, 0.13, 46.99], [-4.48, 3.3, 47.43], [-4.49, 5.27, 47.33], [-4.49, 1.32, 47.32], [-3.01, 3.3, 45.93], [-3.01, 0.12, 45.2], [-3.0, 3.29, 44.09], [-4.5, 0.12, 43.84], [-4.5, 2.02, 43.98], [-4.5, 4.56, 43.97], [-3.01, 0.13, 42.68], [-3.01, 3.29, 41.98], [-3.01, 0.12, 40.71], [-4.5, 3.29, 40.71], [-4.5, 5.22, 40.71], [-4.5, 1.37, 40.71], [-3.01, 3.29, 39.44], [-3.01, 0.12, 38.74], [-3.01, 3.29, 37.47], [-4.5, 0.12, 37.47], [-4.5, 2.05, 37.47], [-4.5, 4.53, 37.47], [-3.01, 0.13, 36.2], [-3.01, 3.29, 35.5], [-3.01, 0.12, 34.25], [-4.5, 3.29, 34.35], [-4.5, 5.21, 34.2], [-4.5, 1.37, 34.18], [-2.99, 3.31, 32.98], [-2.97, 0.1, 32.23], [-3.01, 3.3, 31.19], [-4.61, 0.13, 31.09], [-4.49, 2.06, 31.02], [-4.49, 4.5, 30.93], [-3.09, 0.13, 29.63], [-5.98, 3.29, 48.48], [-5.99, 0.13, 46.99], [-7.47, 3.3, 47.43], [-7.48, 5.27, 47.33], [-7.48, 1.32, 47.32], [-6.0, 3.3, 45.93], [-5.99, 0.12, 45.2], [-5.99, 3.29, 44.09], [-7.49, 0.12, 43.84], [-7.49, 2.02, 43.98], [-7.49, 4.56, 43.97], [-5.99, 0.13, 42.68], [-5.99, 3.29, 41.98], [-5.99, 0.12, 40.71], [-7.49, 3.29, 40.71], [-7.49, 5.22, 40.71], [-7.49, 1.37, 40.71], [-5.99, 3.29, 39.44], [-5.99, 0.12, 38.74], [-5.99, 3.29, 37.47], [-7.49, 0.12, 37.47], [-7.49, 2.05, 37.47], [-7.49, 4.53, 37.47], [-5.99, 0.13, 36.2], [-5.99, 3.29, 35.5], [-6.01, 0.12, 34.29], [-7.5, 3.3, 34.31], [-7.49, 5.21, 34.23], [-7.49, 1.38, 34.22], [-6.01, 3.31, 32.97], [-6.06, 0.1, 32.26], [-5.99, 3.3, 31.17], [-7.6, 0.13, 31.01], [-7.45, 2.06, 30.86], [-7.47, 4.51, 30.84], [-5.83, 0.13, 29.65], [-0.01, 3.29, 48.48], [-0.01, 0.13, 46.99], [-1.49, 3.3, 47.43], [-1.51, 5.27, 47.33], [-1.5, 1.32, 47.32], [-0.02, 3.3, 45.93], [-0.02, 0.12, 45.2], [-0.01, 3.29, 44.09], [-1.51, 0.12, 43.84], [-1.51, 2.02, 43.98], [-1.51, 4.56, 43.97], [-0.02, 0.13, 42.68], [-0.02, 3.29, 41.98], [-0.02, 0.12, 40.71], [-1.51, 3.29, 40.71], [-1.51, 5.22, 40.71], [-1.51, 1.37, 40.71], [-0.02, 3.29, 39.44], [-0.02, 0.12, 38.74], [-0.02, 3.29, 37.47], [-1.51, 0.12, 37.47], [-1.51, 2.05, 37.47], [-1.51, 4.53, 37.47], [-0.02, 0.13, 36.2], [-0.02, 3.29, 35.5], [-0.03, 0.13, 34.26], [-1.5, 3.29, 34.32], [-1.51, 5.21, 34.21], [-1.51, 1.37, 34.2], [-0.01, 3.29, 32.94], [-0.0, 0.12, 32.23], [-0.02, 3.28, 31.09], [-1.67, 0.13, 30.84], [-1.53, 2.06, 30.87], [-1.51, 4.51, 30.85], [-0.04, 0.14, 29.7]], "relaxed_positions_A": [[-2.24, 3.08, 7.8], [-4.48, 1.5, 7.88], [-2.24, 6.24, 7.52], [-4.48, 6.32, 9.93], [-2.24, 4.74, 9.95], [-4.48, 3.18, 9.95], [-2.24, 3.17, 12.19], [-4.48, 1.58, 12.19], [-2.24, 0.0, 12.19], [-4.48, 0.0, 14.43], [-2.24, 4.75, 14.43], [-4.48, 3.17, 14.43], [-2.24, 3.17, 16.67], [-4.48, 1.58, 16.67], [-2.24, 0.0, 16.67], [-4.48, 0.0, 18.91], [-2.24, 4.75, 18.91], [-4.48, 3.17, 18.91], [-2.24, 3.17, 21.15], [-4.48, 1.58, 21.15], [-2.24, 0.0, 21.15], [-4.48, -0.0, 23.4], [-2.25, 4.76, 23.38], [-4.48, 3.17, 23.38], [-2.23, 3.15, 25.62], [-4.49, 1.58, 25.63], [-2.28, 0.02, 25.62], [-4.5, 0.03, 28.11], [-2.24, 4.64, 27.63], [-4.48, 3.19, 27.89], [-6.72, 3.08, 7.8], [-8.96, 1.5, 7.88], [-6.72, 6.24, 7.52], [-8.96, 6.32, 9.93], [-6.73, 4.74, 9.95], [-8.96, 3.18, 9.95], [-6.72, 3.17, 12.19], [0.0, 1.58, 12.19], [-6.72, 0.0, 12.19], [0.0, 0.0, 14.43], [-6.72, 4.75, 14.43], [0.0, 3.17, 14.43], [-6.72, 3.17, 16.67], [0.0, 1.58, 16.67], [-6.72, 0.0, 16.67], [0.0, 0.0, 18.91], [-6.72, 4.75, 18.91], [0.0, 3.17, 18.91], [-6.72, 3.17, 21.15], [0.0, 1.58, 21.15], [-6.72, 0.0, 21.15], [-8.97, 6.34, 23.4], [-6.72, 4.76, 23.38], [-8.97, 3.18, 23.38], [-6.74, 3.15, 25.62], [-0.0, 1.56, 25.6], [-6.69, 0.02, 25.62], [-8.96, 6.21, 27.75], [-6.73, 4.64, 27.63], [-8.97, 3.15, 27.94], [-2.99, 3.28, 48.5], [-3.0, 0.12, 47.01], [-4.47, 3.29, 47.45], [-4.49, 5.26, 47.36], [-4.49, 1.31, 47.34], [-3.0, 3.29, 45.96], [-3.0, 0.11, 45.23], [-3.0, 3.28, 44.12], [-4.5, 0.11, 43.86], [-4.5, 2.01, 44.0], [-4.5, 4.55, 44.0], [-3.0, 0.11, 42.7], [-3.0, 3.28, 42.01], [-3.0, 0.11, 40.74], [-4.5, 3.28, 40.74], [-4.5, 5.21, 40.74], [-4.5, 1.35, 40.74], [-3.0, 3.28, 39.46], [-3.0, 0.11, 38.77], [-3.0, 3.28, 37.5], [-4.5, 0.11, 37.5], [-4.5, 2.04, 37.5], [-4.5, 4.52, 37.5], [-3.0, 0.11, 36.22], [-3.0, 3.28, 35.53], [-3.0, 0.11, 34.26], [-4.5, 3.28, 34.36], [-4.5, 5.2, 34.22], [-4.5, 1.36, 34.21], [-2.99, 3.3, 32.98], [-2.96, 0.09, 32.25], [-3.01, 3.29, 31.19], [-4.61, 0.12, 31.11], [-4.49, 2.05, 31.03], [-4.49, 4.5, 30.95], [-3.09, 0.12, 29.65], [-5.98, 3.28, 48.5], [-5.99, 0.12, 47.01], [-7.46, 3.29, 47.45], [-7.48, 5.26, 47.36], [-7.48, 1.31, 47.34], [-5.99, 3.29, 45.96], [-5.99, 0.11, 45.23], [-5.99, 3.28, 44.12], [-7.48, 0.11, 43.86], [-7.48, 2.01, 44.0], [-7.48, 4.55, 44.0], [-5.99, 0.11, 42.7], [-5.99, 3.28, 42.01], [-5.99, 0.11, 40.74], [-7.48, 3.28, 40.74], [-7.48, 5.21, 40.74], [-7.48, 1.35, 40.74], [-5.99, 3.28, 39.46], [-5.99, 0.11, 38.77], [-5.99, 3.28, 37.5], [-7.48, 0.11, 37.5], [-7.48, 2.04, 37.5], [-7.48, 4.52, 37.5], [-5.99, 0.11, 36.22], [-5.99, 3.28, 35.53], [-6.0, 0.11, 34.3], [-7.51, 3.29, 34.3], [-7.49, 5.21, 34.26], [-7.48, 1.36, 34.25], [-6.01, 3.3, 32.97], [-6.06, 0.09, 32.27], [-5.99, 3.29, 31.17], [-7.59, 0.11, 30.99], [-7.45, 2.05, 30.86], [-7.48, 4.5, 30.85], [-5.83, 0.13, 29.67], [-0.0, 3.28, 48.5], [-0.01, 0.12, 47.01], [-1.49, 3.29, 47.45], [-1.5, 5.26, 47.36], [-1.5, 1.31, 47.34], [-0.02, 3.29, 45.96], [-0.01, 0.11, 45.23], [-0.01, 3.28, 44.12], [-1.51, 0.11, 43.86], [-1.51, 2.01, 44.0], [-1.51, 4.55, 44.0], [-0.01, 0.11, 42.7], [-0.01, 3.28, 42.01], [-0.01, 0.11, 40.74], [-1.51, 3.28, 40.74], [-1.51, 5.21, 40.74], [-1.51, 1.35, 40.74], [-0.01, 3.28, 39.46], [-0.01, 0.11, 38.77], [-0.01, 3.28, 37.5], [-1.51, 0.11, 37.5], [-1.51, 2.04, 37.5], [-1.51, 4.52, 37.5], [-0.01, 0.11, 36.22], [-0.01, 3.28, 35.53], [-0.02, 0.12, 34.24], [-1.48, 3.29, 34.3], [-1.5, 5.21, 34.24], [-1.51, 1.36, 34.24], [-0.01, 3.27, 32.94], [0.01, 0.12, 32.24], [-0.02, 3.25, 31.07], [-1.66, 0.11, 30.85], [-1.54, 2.06, 30.87], [-1.51, 4.5, 30.87], [-0.04, 0.13, 29.69]], "largest_force_eV_per_A": 0.031}, "notes_on_the_results": {"warnings": ["The slab of TiO₂ carries a field, by which its levels are put 0.37 eV lower at the interface than in its middle. The values are less sure for that.", "In r²SCAN's narrower gaps the two crystals' bands overlap, so charge that passes between them may make the offsets too small."]}, "run_times": ["structure search with the learned potential PET-MAD and D3 (168 atoms): 296 s on 16 vCPUs (AMD EPYC).", "r²SCAN+rVV10 potentials and edges of a bulk crystal in our DFT code, 2 runs (3 to 6 atoms): 4 to 5 s each on 16 vCPUs (AMD EPYC).", "HSE06 band edges of a bulk crystal in our DFT code, 2 runs (3 to 6 atoms): 6 to 10 s each on 16 vCPUs (AMD EPYC).", "r²SCAN+rVV10 relaxation of a slab in our DFT code, 3 runs (60 to 168 atoms): 71 to 470 s each on 16 vCPUs (AMD EPYC, Intel Xeon).", "r²SCAN+rVV10 single point of a slab in our DFT code, 3 runs (60 to 168 atoms): 34 to 411 s each on 16 vCPUs (AMD EPYC)."]}